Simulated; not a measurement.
{"series": "Local modes of Mg_Si–F_i in 4H-SiC, by charge", "what_changes": "the charge", "about": "These values are gathered from the members' own records, and the series may have further members that aren't given here. A pair of members is compared in the methods that have both. The methods disagree on it if two put it in opposite orders, each by more than any stated margin, and it's otherwise too close to tell if one is within that margin. Signs are counted likewise. A percentage is null where the mean size is within the margin. Agreement between methods doesn't show that they're right.", "quantities": [{"quantity": "the harmonic wavenumber of the highest local vibrational mode of the defect's light atoms and their neighbours, in cm⁻¹", "methods_and_checks": ["Plane-wave PAW DFT in VASP, by finite displacements, in cells of 64 to 224 sites. Each method relaxes the defect itself, on one fixed lattice. A mode counts as local only outside the host's phonon bands, so a defect with none may still vibrate faster than one whose mode lies in a gap between them. Another method's value is for the mode that is highest in r²SCAN, though it may not be that method's own highest. It's r²SCAN's value times their ratio, which may be from a smaller cell or fewer k-points. A small v is a vacancy. For modes of heavier atoms, r²SCAN passed a check against 45 measured lines in semiconductors, with none in an oxide. It found no mode for one. Its harmonic values of the rest were 2.0% off on average and 9% at worst, and its changes between defects in one host were 8% off, with the right sign in 269 of the 270 that were over 3%. HSE06 was about 2% off, and PBEsol and RPBE 3 to 4% too low."], "members": [{"member": "-1", "note": "In r²SCAN it lies 8% above the host's phonon bands. The light atom with the largest share is F (50%), which is nearest to C at 1.43 Å and Mg at 1.77 Å. Its structure changed much as it was relaxed.", "r²SCAN": 1033.0, "HSE06": 1092.0, "PBEsol": 996.0, "RPBE": 987.0}, {"member": "0", "note": "In r²SCAN it lies 2% above the host's phonon bands, but so near them that the longest longitudinal optical waves, which the cell lacks, may reach it. It's mostly a motion of the atoms about the light ones.", "r²SCAN": 976.0, "HSE06": 983.0, "PBEsol": 953.0, "RPBE": 962.0}, {"member": "+1", "note": "In r²SCAN it lies in the gap between the host's phonon bands, from 627 to 740 cm⁻¹. It's mostly a motion of the atoms about the light ones. Its spin is undecided.", "r²SCAN": 699.0, "HSE06": 713.0, "PBEsol": 679.0, "RPBE": 686.0}], "agreement": {"margin": 10.0, "all methods": {"on_each_member's_sign": {"agree": 3, "disagree": 0}, "on_each_pair's_order": {"agree": 3, "disagree": 0}}, "HSE06 against r²SCAN": {"on_each_member's_sign": {"agree": 3, "disagree": 0}, "on_each_pair's_order": {"agree": 3, "disagree": 0}, "mean_difference": 26.7, "mean_absolute_difference_as_percent_of_the_mean_size": 3.0, "mean_absolute_difference_in_changes_between_members_as_percent_of_their_mean_size": 15.6}, "PBEsol against r²SCAN": {"on_each_member's_sign": {"agree": 3, "disagree": 0}, "on_each_pair's_order": {"agree": 3, "disagree": 0}, "mean_difference": -26.7, "mean_absolute_difference_as_percent_of_the_mean_size": 3.0, "mean_absolute_difference_in_changes_between_members_as_percent_of_their_mean_size": 5.1}, "RPBE against r²SCAN": {"on_each_member's_sign": {"agree": 3, "disagree": 0}, "on_each_pair's_order": {"agree": 3, "disagree": 0}, "mean_difference": -24.3, "mean_absolute_difference_as_percent_of_the_mean_size": 2.7, "mean_absolute_difference_in_changes_between_members_as_percent_of_their_mean_size": 9.9}}}]}